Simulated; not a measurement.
{"material": "I4/mmm Ca₄P₂O(001) on P4₂/mnm SnO₂(100)", "family": "junctions of semiconductors and insulators", "design": {"substrate": "SnO2", "film": "Ca4P2O", "fit": 1}, "method": "One abrupt interface between two stoichiometric slabs in vacuum, at 0 K, with the film strained to the substrate. Indices are on the axes of each space group's standard setting. Each crystal was relaxed beforehand in r²SCAN+rVV10 in VASP. The learned potential PET-MAD ranked its faces and endings, and with D3 chose the arrangement, and but for magnetic metals and some other magnets set the film's thinning and inner displacements and each slab's far face, which DFT holds as they are. r²SCAN+rVV10 in our DFT code (PAW, 480 eV, dipole correction) relaxed up to 6 Å on each side of the interface, and the same atoms of each slab alone, for up to three pairs of endings. The values are those of the pair with the highest work of separation less the cost of its two cuts, which is the potential's less what the bare slabs gain in DFT. Band edges are those of the unstrained bulk crystals in HSE06, plus any spin–orbit shift from r²SCAN in VASP, lined up by the atoms' potentials in each slab's middle, and followed to the interface along any field there.", "check_against_measurements": {"summary": "The valence offsets were compared with published measurements on 103 pairs, whatever face was measured, and the conduction offsets on 40, many of them derived from measured gaps. They were 0.91 and 0.93 eV off (root mean square). Half of the valence offsets were within 0.38 eV, but 19 missed by over 1 eV, and the worst by 3.9 eV. Sorted afterwards, those with a face that is said to be made neutral by a partly filled plane, or with a warning of a field, did no better than predicting no change, and those with a gap of over 6 eV were about 1.2 eV off. The work and the dipole are unchecked. About a fifth of the library was added after this comparison: most of its magnets, ordered alloys and semimetals, every crystal of over 24 atoms, and those with Pr, Nd or a noble gas.", "properties": {"valence offset": {"bar": "missed, with a mean error in a change of 0.92 eV, against a bar of 0.35 and 1.76 for predicting no change", "least_change_taken_as_resolved": "0.95 eV"}, "conduction offset": {"bar": "missed, with a mean error in a change of 0.70 eV, against a bar of 0.35 and 1.42 for predicting no change", "least_change_taken_as_resolved": "0.95 eV"}}}, "known_limit": "Our DFT code often warns that a k-mesh, which is shifted off Γ, lacks the crystal's symmetry. For 107 bulk crystals with that warning, the HSE06 gaps were within 0.1 eV of VASP's. Its effect on the slabs is untested.", "warnings": ["Nothing tests how far the two crystals would react in time, or whether this interface could be grown. Other faces, endings or oxygen contents can give very different values."], "caution": "Some of these results are doubtful; see the notes after them.", "substrate": {"formula": "SnO2", "space_group": "P4_2/mnm", "lattice_lengths_A": [4.752, 4.752, 3.205], "face": "(100)", "cells_in_the_ending": 1, "outer_planes_before_relaxing": "O, Sn at 0.9 Å, O at 1.8 Å, O at 2.4 Å", "on_the_relaxed_bare_face": "each element's outermost atom lies at a depth of 0.0 Å for O and 1.0 Å for Sn", "hse06_gap_eV": 2.85, "r2scan_rvv10_gap_without_spin_orbit_coupling_eV": 1.75, "spin_orbit_coupling_included": true, "bare_ionisation_energy_eV": 9.29, "bare_electron_affinity_eV": 6.43}, "film": {"formula": "Ca4P2O", "space_group": "I4/mmm", "lattice_lengths_A": [4.483, 4.483, 15.008], "face": "(001)", "cells_in_the_ending": 1, "outer_planes_before_relaxing": "Ca, P at 0.6 Å, Ca₂O at 2.6 Å", "on_the_relaxed_bare_face": "each element's outermost atom lies at a depth of 0.0 Å for Ca, 0.4 Å for P and 2.5 Å for O", "note": "The lattice lengths are the unstrained crystal's, and the bare levels the strained film's.", "hse06_gap_eV": 2.04, "r2scan_rvv10_gap_without_spin_orbit_coupling_eV": 1.58, "spin_orbit_coupling_included": false, "bare_ionisation_energy_eV": 3.98, "bare_electron_affinity_eV": 1.94}, "fit": "3 cells of Ca₄P₂O(001) on 4 of SnO₂(100), with [1-10] along [001], in 60.9 Å² and 159 atoms; the film is strained by +1.1% and −0.1% in the plane and −0.1% along its normal", "values": {"valence_offset_eV": 3.25, "conduction_offset_eV": 2.43, "work_of_separation_J_per_m2": 0.99, "shortest_distance_across_A": 2.28, "interface_dipole_eV": -2.06, "alignment": "a broken gap (type III), with the lower conduction edge in SnO₂ and the higher valence edge in Ca₄P₂O"}, "standard_errors": {"valence_offset_eV": 0.2, "conduction_offset_eV": 0.2, "interface_dipole_eV": 0.2}, "definitions": {"valence_offset_eV": "The film's valence edge less the substrate's.", "conduction_offset_eV": "The film's conduction edge less the substrate's.", "work_of_separation_J_per_m2": "The energy to part the interface into two relaxed slabs, with the film still strained.", "shortest_distance_across_A": "The shortest distance between an atom of the substrate and one of the film.", "interface_dipole_eV": "How far joining raises the film's levels against the substrate's, from where a common vacuum level puts them.", "standard_errors": "Rough allowances for tied endings, a field in a slab, charge in r²SCAN's bands or a semimetal's gap on the k-mesh. They aren't statistical, and leave out the method's own error."}, "search": ["the learned potential PET-MAD, with D3's dispersion, relaxed 32 placings, and has a work of separation of 1.06 J/m² for this one", "SnO₂ ends, before relaxing and in one cell of its face, in O, Sn at 0.9 Å, O at 1.8 Å, O at 2.4 Å", "Ca₄P₂O ends, before relaxing and in one cell of its face, in Ca, P at 0.6 Å, Ca₂O at 2.6 Å"], "other_endings": [], "bonding": "shortest distance across 2.28 Å (Ca–O, the film's atom first); contacts within 1.17 times their covalent radii and 0.7 Å of both atoms' shortest: Ca–O 6.6 per nm² at 2.28–2.47 Å", "structure": {"cell_A": [[-6.41, 0.0, 0.0], [-3.205, -9.504, 0.0], [0.0, 0.0, 56.0]], "symbols": "O Sn O O Sn O O Sn O O Sn O O Sn O O Sn O O Sn O O Sn O O Sn O O Sn O O Sn O O Sn O O Sn O O Sn O O Sn O O Sn O O Sn O O Sn O O Sn O O Sn O O Sn O O Sn O O Sn O O Sn O O Sn O O Sn O O Sn O O Sn O O Sn O O Sn O O Sn O O Sn O Ca P Ca Ca O P Ca Ca P Ca Ca O P Ca Ca P Ca Ca O P Ca Ca P Ca Ca O P Ca Ca P Ca Ca O P Ca Ca P Ca Ca O P Ca Ca P Ca Ca O P Ca Ca P Ca Ca O P Ca Ca P Ca Ca O P Ca", "substrate_atoms": 96, "positions_from_the_learned_potential_A": [[-6.41, -3.03, 7.43], [-4.81, -2.43, 8.46], [-6.41, -1.33, 9.32], [-4.81, -3.78, 9.98], [-6.41, -4.75, 10.86], [-4.81, -0.93, 11.77], [-6.41, -3.3, 12.32], [-4.81, -2.38, 13.24], [-6.41, -1.45, 14.16], [-4.81, -3.83, 14.69], [-6.41, -4.75, 15.61], [-4.81, -0.92, 16.54], [-6.41, -3.3, 17.07], [-4.81, -2.38, 17.99], [-6.41, -1.45, 18.91], [-4.81, -3.83, 19.44], [-6.41, -4.75, 20.36], [-4.81, -0.89, 21.33], [-6.42, -3.3, 21.82], [-4.81, -2.38, 22.68], [-6.42, -1.47, 23.67], [-4.82, -3.85, 24.07], [-6.42, -4.71, 25.15], [-4.77, -1.05, 26.01], [-3.21, -3.03, 7.43], [-1.6, -2.43, 8.46], [-3.2, -1.33, 9.32], [-1.6, -3.78, 9.98], [-3.21, -4.75, 10.86], [-1.6, -0.93, 11.77], [-3.2, -3.3, 12.32], [-1.6, -2.38, 13.24], [-3.2, -1.45, 14.16], [-1.6, -3.83, 14.69], [-3.2, -4.75, 15.61], [-1.6, -0.92, 16.54], [-3.2, -3.3, 17.07], [-1.6, -2.38, 17.99], [-3.2, -1.45, 18.91], [-1.6, -3.83, 19.44], [-3.2, -4.75, 20.36], [-1.6, -0.88, 21.32], [-3.19, -3.31, 21.83], [-1.6, -2.37, 22.68], [-3.19, -1.48, 23.65], [-1.6, -3.66, 24.32], [-3.22, -4.68, 25.11], [-1.63, -0.5, 26.32], [-6.41, -7.78, 7.43], [-4.81, -7.18, 8.46], [-6.41, -6.08, 9.32], [-4.81, -8.53, 9.98], [-6.41, -9.5, 10.86], [-4.81, -5.68, 11.77], [-6.41, -8.05, 12.32], [-4.81, -7.13, 13.24], [-6.41, -6.2, 14.16], [-4.81, -8.58, 14.69], [-3.2, 0.0, 15.61], [-4.81, -5.68, 16.54], [-6.41, -8.05, 17.07], [-4.81, -7.13, 17.99], [-6.41, -6.2, 18.91], [-4.81, -8.58, 19.44], [-3.2, 0.0, 20.36], [-4.81, -5.66, 21.35], [-6.43, -8.08, 21.92], [-4.8, -7.13, 22.76], [-6.4, -6.24, 23.81], [-4.79, -8.53, 24.27], [-3.2, -0.09, 25.08], [-4.81, -4.62, 26.43], [-3.21, -7.78, 7.43], [-8.01, -7.18, 8.46], [-3.2, -6.08, 9.32], [-8.01, -8.53, 9.98], [-3.21, -9.5, 10.86], [-8.01, -5.68, 11.77], [-3.2, -8.05, 12.32], [-8.01, -7.13, 13.24], [-3.2, -6.2, 14.16], [-8.01, -8.58, 14.69], [0.0, 0.0, 15.61], [-8.01, -5.68, 16.54], [-3.2, -8.05, 17.07], [-8.01, -7.13, 17.99], [-3.2, -6.2, 18.91], [-8.01, -8.58, 19.44], [0.0, 0.0, 20.36], [-8.01, -5.64, 21.37], [-3.19, -8.07, 21.91], [-8.01, -7.11, 22.79], [-3.22, -6.22, 23.8], [-8.01, -8.46, 24.43], [-6.39, -0.11, 25.15], [-8.04, -5.41, 26.2], [-8.3, -6.17, 48.57], [-5.1, -6.19, 48.13], [-3.49, -7.77, 46.07], [-3.49, -4.6, 46.07], [-8.3, -6.18, 46.11], [-5.1, -6.18, 44.02], [-8.3, -6.18, 43.46], [-5.09, -6.18, 41.16], [-8.3, -6.18, 40.6], [-3.49, -4.6, 38.56], [-3.49, -7.76, 38.56], [-5.09, -6.18, 38.56], [-8.3, -6.18, 36.52], [-5.09, -6.18, 35.96], [-8.3, -6.18, 33.66], [-5.09, -6.18, 33.1], [-3.48, -7.76, 31.09], [-3.52, -4.59, 30.98], [-8.29, -6.16, 31.14], [-5.11, -6.33, 29.08], [-8.25, -6.15, 28.37], [-5.09, -9.34, 48.57], [-8.3, -9.35, 48.13], [-3.49, -1.43, 46.07], [-6.7, -7.77, 46.07], [-5.09, -9.35, 46.11], [-8.3, -9.35, 44.02], [-5.09, -9.35, 43.46], [-8.3, -9.35, 41.16], [-5.09, -9.35, 40.6], [-6.7, -7.76, 38.56], [-3.49, -1.43, 38.56], [-8.3, -9.35, 38.56], [-5.1, -9.35, 36.52], [-8.3, -9.35, 35.96], [-5.09, -9.35, 33.66], [-8.3, -9.35, 33.1], [-3.5, -1.45, 31.07], [-6.7, -7.77, 31.07], [-5.08, -9.38, 31.15], [-8.31, -9.29, 29.05], [-5.0, -9.37, 28.53], [-5.09, -3.01, 48.57], [-1.89, -3.02, 48.13], [-6.7, -4.6, 46.07], [-6.7, -1.43, 46.07], [-5.09, -3.01, 46.11], [-1.89, -3.01, 44.02], [-5.09, -3.01, 43.46], [-1.89, -3.01, 41.16], [-5.09, -3.01, 40.6], [-6.7, -1.43, 38.56], [-6.7, -4.6, 38.56], [-1.89, -3.01, 38.56], [-5.1, -3.01, 36.52], [-1.89, -3.01, 35.96], [-5.09, -3.01, 33.66], [-1.89, -3.01, 33.1], [-6.68, -4.57, 30.96], [-6.69, -1.47, 31.03], [-5.1, -3.01, 31.33], [-1.97, -2.99, 28.97], [-4.77, -2.56, 27.86]], "relaxed_positions_A": [[-6.41, -3.03, 7.43], [-4.81, -2.43, 8.46], [-6.41, -1.33, 9.32], [-4.81, -3.78, 9.98], [-6.41, -4.75, 10.86], [-4.81, -0.93, 11.77], [-6.41, -3.3, 12.32], [-4.81, -2.38, 13.24], [-6.41, -1.45, 14.16], [-4.81, -3.83, 14.69], [-6.41, -4.75, 15.61], [-4.81, -0.92, 16.54], [-6.41, -3.3, 17.07], [-4.81, -2.38, 17.99], [-6.41, -1.45, 18.91], [-4.81, -3.83, 19.44], [-6.41, -4.75, 20.36], [-4.81, -0.92, 21.29], [-6.42, -3.29, 21.8], [-4.81, -2.37, 22.7], [-6.42, -1.42, 23.64], [-4.82, -3.84, 24.08], [-6.42, -4.73, 25.15], [-4.77, -1.12, 25.97], [-3.21, -3.03, 7.43], [-1.6, -2.43, 8.46], [-3.2, -1.33, 9.32], [-1.6, -3.78, 9.98], [-3.21, -4.75, 10.86], [-1.6, -0.93, 11.77], [-3.2, -3.3, 12.32], [-1.6, -2.38, 13.24], [-3.2, -1.45, 14.16], [-1.6, -3.83, 14.69], [-3.2, -4.75, 15.61], [-1.6, -0.92, 16.54], [-3.2, -3.3, 17.07], [-1.6, -2.38, 17.99], [-3.2, -1.45, 18.91], [-1.6, -3.83, 19.44], [-3.2, -4.75, 20.36], [-1.6, -0.9, 21.28], [-3.19, -3.3, 21.81], [-1.6, -2.37, 22.7], [-3.19, -1.43, 23.6], [-1.6, -3.66, 24.33], [-3.21, -4.69, 25.12], [-1.64, -0.58, 26.3], [-6.41, -7.78, 7.43], [-4.81, -7.18, 8.46], [-6.41, -6.08, 9.32], [-4.81, -8.53, 9.98], [-6.41, -9.5, 10.86], [-4.81, -5.68, 11.77], [-6.41, -8.05, 12.32], [-4.81, -7.13, 13.24], [-6.41, -6.2, 14.16], [-4.81, -8.58, 14.69], [-3.2, 0.0, 15.61], [-4.81, -5.68, 16.54], [-6.41, -8.05, 17.07], [-4.81, -7.13, 17.99], [-6.41, -6.2, 18.91], [-4.81, -8.58, 19.44], [-3.2, 0.0, 20.36], [-4.81, -5.68, 21.31], [-6.43, -8.08, 21.89], [-4.81, -7.14, 22.77], [-6.4, -6.21, 23.76], [-4.8, -8.53, 24.29], [-3.21, -0.11, 25.1], [-4.81, -4.69, 26.44], [-3.21, -7.78, 7.43], [-8.01, -7.18, 8.46], [-3.2, -6.08, 9.32], [-8.01, -8.53, 9.98], [-3.21, -9.5, 10.86], [-8.01, -5.68, 11.77], [-3.2, -8.05, 12.32], [-8.01, -7.13, 13.24], [-3.2, -6.2, 14.16], [-8.01, -8.58, 14.69], [0.0, 0.0, 15.61], [-8.01, -5.68, 16.54], [-3.2, -8.05, 17.07], [-8.01, -7.13, 17.99], [-3.2, -6.2, 18.91], [-8.01, -8.58, 19.44], [0.0, 0.0, 20.36], [-8.01, -5.66, 21.34], [-3.19, -8.07, 21.88], [-8.02, -7.12, 22.8], [-3.22, -6.2, 23.75], [-8.01, -8.47, 24.42], [-6.39, -0.11, 25.19], [-8.04, -5.5, 26.15], [-8.29, -6.17, 48.43], [-5.09, -6.18, 47.98], [-3.49, -7.77, 45.93], [-3.49, -4.6, 45.93], [-8.29, -6.18, 45.97], [-5.09, -6.18, 43.88], [-8.29, -6.18, 43.31], [-5.09, -6.18, 41.01], [-8.29, -6.18, 40.45], [-3.49, -4.59, 38.41], [-3.49, -7.76, 38.41], [-5.09, -6.18, 38.41], [-8.3, -6.18, 36.38], [-5.09, -6.18, 35.82], [-8.29, -6.18, 33.51], [-5.09, -6.18, 32.95], [-3.47, -7.76, 30.98], [-3.51, -4.58, 30.89], [-8.29, -6.16, 31.01], [-5.1, -6.3, 29.02], [-8.26, -6.18, 28.31], [-5.09, -9.34, 48.43], [-8.3, -9.35, 47.98], [-3.49, -1.43, 45.93], [-6.69, -7.77, 45.93], [-5.09, -9.35, 45.97], [-8.3, -9.35, 43.88], [-5.09, -9.35, 43.31], [-8.29, -9.35, 41.01], [-5.09, -9.35, 40.45], [-6.69, -7.76, 38.41], [-3.49, -1.43, 38.41], [-8.29, -9.35, 38.41], [-5.09, -9.35, 36.38], [-8.29, -9.35, 35.82], [-5.09, -9.35, 33.51], [-8.29, -9.35, 32.95], [-3.5, -1.45, 30.96], [-6.7, -7.77, 30.97], [-5.08, -9.37, 31.0], [-8.32, -9.28, 28.94], [-5.01, -9.38, 28.46], [-5.09, -3.0, 48.43], [-1.89, -3.02, 47.98], [-6.69, -4.6, 45.93], [-6.69, -1.43, 45.93], [-5.09, -3.01, 45.97], [-1.89, -3.01, 43.88], [-5.09, -3.01, 43.31], [-1.88, -3.01, 41.01], [-5.09, -3.01, 40.45], [-6.69, -1.43, 38.41], [-6.69, -4.59, 38.41], [-1.88, -3.01, 38.41], [-5.09, -3.01, 36.38], [-1.88, -3.01, 35.82], [-5.09, -3.01, 33.51], [-1.88, -3.01, 32.95], [-6.69, -4.57, 30.86], [-6.68, -1.46, 30.93], [-5.09, -3.01, 31.18], [-1.95, -2.99, 28.89], [-4.79, -2.62, 27.79]], "largest_force_eV_per_A": 0.039}, "notes_on_the_results": {"warnings": ["The slab of SnO₂ carries a field, by which its levels are put 0.29 eV lower at the interface than in its middle. The values are less sure for that.", "In r²SCAN's narrower gaps the two crystals' bands overlap, so charge that passes between them may make the offsets too small.", "The crystals have begun to react or mix, and the values include that. These atoms have lost at least half of their shortest bonds to their own crystal, and are bonded to the other: 1 Ca of Ca₄P₂O (from O to O)."]}, "run_times": ["structure search with the learned potential PET-MAD and D3 (159 atoms): 444 s on 16 vCPUs (AMD EPYC).", "r²SCAN+rVV10 potentials and edges of a bulk crystal in our DFT code, 2 runs (6 to 7 atoms): 5 to 6 s each on 16 vCPUs (AMD EPYC, Intel Xeon).", "HSE06 band edges of a bulk crystal in our DFT code, 2 runs (6 to 7 atoms): 5 to 6 s each on 16 vCPUs (AMD EPYC).", "r²SCAN+rVV10 relaxation of a slab in our DFT code, 3 runs (63 to 159 atoms): 46 to 390 s each on 16 vCPUs (AMD EPYC).", "r²SCAN+rVV10 single point of a slab in our DFT code, 3 runs (63 to 159 atoms): 37 to 167 s each on 16 vCPUs (AMD EPYC, Intel Xeon)."]}